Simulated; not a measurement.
{"formula": "Sr8Rh3NbO16", "space_group": "I-42m", "property": "plasma frequency and Fermi velocity", "method": {"name": "r²SCAN", "program": "The DFT code and BoltzTraP2 26.3.1", "known_error": "In our tests on 28 metals, its plasma frequencies missed the measured ones by 13% in the median and were mostly too high, most of all in the magnets Fe and FeSn, at 1.7 and 2.6 times the measured."}, "notes": ["BoltzTraP2 interpolated the bands from 1638 irreducible k-points. The sums over the Fermi surface are at 300 K, without spin–orbit coupling. The plasma frequency is Drude's, unscreened. All electrons are taken to have one mean free path λ, which isn't calculated. Correlations that make electrons heavier are left out.", "These are the figures of the magnetic order that is given, and can change much with that order.", "The remaining notes are on the crystal's structure and ground state.", "Without a U, r²SCAN can turn an insulating oxide or halide with moments into a metal.", "r²SCAN can give a metal moments that are too large, or that the real one lacks, and can choose the wrong order."], "caution": "Some of these results are doubtful; see the notes after them.", "values": {"plasma_frequency_eV": 1.55, "rms_fermi_velocity_1e5_m_per_s": 2.41, "resistivity_times_mean_free_path_1e-16_ohm_m2": 53.7, "lowest_plasma_frequency_eV": 0.09, "highest_plasma_frequency_eV": 1.9, "resistivity_times_mean_free_path_along_best_axis_1e-16_ohm_m2": 35.9, "resistivity_times_mean_free_path_along_worst_axis_1e-16_ohm_m2": null, "spin_polarisation_of_current_percent": -99}, "structure": {"cell": {"a": 5.513, "c": 25.577}, "sites": [["Sr", "4e", 0, 0, 0.1766], ["Sr", "4e", 0, 0, 0.3221], ["Sr", "8h", 0, 0.5, 0.0746], ["Rh", "2a", 0, 0, 0], ["Rh", "4d", 0, 0.5, 0.25], ["Nb", "2b", 0, 0, 0.5], ["O", "4e", 0, 0, 0.0814], ["O", "4e", 0, 0, 0.4203], ["O", "8h", 0, 0.5, 0.1695], ["O", "8i", 0.2091, 0.2091, 0.2498], ["O", "8i", 0.248, 0.248, 0.5]], "relaxed_in": "r²SCAN", "starting_structure": "a guess, made by putting other elements into another crystal's structure, and relaxing or resizing it with learned potentials"}, "ground_state": {"method": "r²SCAN", "program": "dft", "energy_above_hull_meV_per_atom": 2, "magnetic_order": "ferromagnetic", "kind_of_order_is_decided_in_this_method": false}, "notes_on_the_results": {"notes": ["The plasma frequency is 1.90 eV in the ab plane and 0.09 along c, with a root mean square of 1.55.", "The resistivity times λ is 35.9 × 10⁻¹⁶ Ω m² in the ab plane and 7200 along c, with a harmonic mean of 53.7. A product of over 999 isn't given as a value, since it is only rough, and the k-mesh's noise can make it far too low.", "The mean plasma frequency is 0.09 eV for the majority spin and 1.55 eV for the minority spin, which add in squares. In these sums the two spins have 0.01 and 0.21 states per eV and atom, with root-mean-square velocities of 0.89 and 2.44 × 10⁵ m/s. With one relaxation time, the current's spin polarisation is 99%, in favour of the minority spin.", "A plasma frequency under 0.2 eV may be mostly the k-mesh's noise.", "The remaining notes are on the crystal's structure and ground state.", "The crystal's relaxation began in space group I-4 with 28 atoms in the primitive cell, and ended within 0.03 Å of the higher symmetry of space group I-42m.", "The magnetic order is undecided, since the lowest states are too close to rank with confidence.", "The Rh ions lie on a symmetry axis and, by a rough count from the net moment, may have their d level partly filled. Uniform strains that split it led to no clearly lower state, but no run started from a Jahn–Teller distortion that alternates from ion to ion. So r²SCAN could have missed a gap that needs such a distortion, or an order of the orbitals or charges.", "The ground state leaves out spin–orbit coupling, which is strong on Rh, and can change or remove the moments, and with them the order and any gap."]}, "run_times": {"this_property": ["r²SCAN single point with band energies, 13 runs (28 atoms, 512 k-points, spin-polarised): from 2.8 min (bands at 94 k-points) to 6.2 min (bands at 410 k-points) on 16 vCPUs (AMD EPYC), summing to 67 min.", "BoltzTraP2, band interpolation and Boltzmann transport, 5 runs (28 atoms, 14 bands): from 3 s (40 irreducible k-points) to 15 s (1,638 irreducible k-points) on 4 vCPUs (Intel Xeon), summing to 31 s.", "Together these used 18 vCPU-hours."]}}